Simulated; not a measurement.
{"series": "Adsorption of the compounds MF3 on fluorinated monoclinic ZrO₂(-111), with 18.0 F per nm²", "what_changes": "the central atom M", "about": "These values are gathered from the members' own records, and the series may have further members that aren't given here. A pair of members is compared in the methods that have both. The methods disagree on it if two put it in opposite orders, each by more than any stated margin, and it's otherwise too close to tell if one is within that margin. Signs are counted likewise. A percentage is null where the mean size is within the margin. Agreement between methods doesn't show that they're right.", "quantities": [{"quantity": "adsorption energy, in eV", "methods_and_checks": ["Plane-wave PAW DFT, with one adsorbate in a periodic slab's cell. A learned potential proposed the poses, r²SCAN+rVV10 relaxed the best, and the other functionals took its lowest structure, which they relaxed again on metals and left as it was elsewhere, so another form may be lower in them. Each value is for the lowest structure found in which the adsorbate stays whole, counted from the clean slab and the free adsorbate, and is negative for binding. A member that reacted in every start, or in effect in its lowest structure, is missing. Reactions weren't searched for and no barrier was calculated, so a member with no remark on a lower product may be only metastable too. Members can also differ in their cell, as each one's coverage shows, and unlike surfaces in their slab's thickness and in how fully they're ended."], "members": [{"member": "BF3", "note": "0.8 per nm²; F bonded to the surface's Zr at 2.23 Å, with 1 Zr–F bond of the slab opened; counted from a metastable form of the clean slab; its class is unchecked against measurements", "r²SCAN+rVV10": -0.65, "rev-vdW-DF2": -0.36, "RPBE-D3": -0.03, "HSE06-D3": -0.55, "ωB97M-V": -0.63}, {"member": "NF3", "note": "0.8 per nm²; N partly bonded to the surface's Zr at 3.11 Å; counted from a metastable form of the clean slab; its class is unchecked against measurements", "r²SCAN+rVV10": -0.34, "rev-vdW-DF2": -0.19, "RPBE-D3": -0.04, "HSE06-D3": -0.23, "ωB97M-V": -0.33}, {"member": "ClF3", "note": "0.8 per nm²; F bonded to the surface's Zr at 2.13 Å, with 1 Cl–F bond much stretched, with 1 Zr–F bond of the slab opened; counted from a metastable form of the clean slab; its class is unchecked against measurements; its own record has a doubt", "r²SCAN+rVV10": -0.94, "rev-vdW-DF2": -0.72, "RPBE-D3": -0.36, "HSE06-D3": -0.82, "ωB97M-V": -0.93}], "agreement": {"margin": 0.05, "all methods": {"on_each_member's_sign": {"agree": 1, "disagree": 0, "too_close_to_tell": 2}, "on_each_pair's_order": {"agree": 2, "disagree": 0, "too_close_to_tell": 1}}, "rev-vdW-DF2 against r²SCAN+rVV10": {"on_each_member's_sign": {"agree": 3, "disagree": 0}, "on_each_pair's_order": {"agree": 3, "disagree": 0}, "mean_difference": 0.22, "mean_absolute_difference_as_percent_of_the_mean_size": 34.2, "mean_absolute_difference_in_changes_between_members_as_percent_of_their_mean_size": 23.3}, "RPBE-D3 against r²SCAN+rVV10": {"on_each_member's_sign": {"agree": 1, "disagree": 0, "too_close_to_tell": 2}, "on_each_pair's_order": {"agree": 2, "disagree": 0, "too_close_to_tell": 1}, "mean_difference": 0.5, "mean_absolute_difference_as_percent_of_the_mean_size": 77.7, "mean_absolute_difference_in_changes_between_members_as_percent_of_their_mean_size": 53.3}, "HSE06-D3 against r²SCAN+rVV10": {"on_each_member's_sign": {"agree": 3, "disagree": 0}, "on_each_pair's_order": {"agree": 3, "disagree": 0}, "mean_difference": 0.11, "mean_absolute_difference_as_percent_of_the_mean_size": 17.1, "mean_absolute_difference_in_changes_between_members_as_percent_of_their_mean_size": 3.3}, "ωB97M-V against r²SCAN+rVV10": {"on_each_member's_sign": {"agree": 3, "disagree": 0}, "on_each_pair's_order": {"agree": 3, "disagree": 0}, "mean_difference": 0.0133, "mean_absolute_difference_as_percent_of_the_mean_size": 2.1, "mean_absolute_difference_in_changes_between_members_as_percent_of_their_mean_size": 1.7}}}]}